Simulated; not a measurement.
{"interface": "coincidence interface of Cu(111) with N-terminated wurtzite AlN(000-1)", "series": ["Clean interfaces of Cu(111) with liners and caps", "Clean interfaces of conductors with N-terminated wurtzite AlN(000-1)"], "method": "Plane-wave PAW r²SCAN in our DFT code, at 0 K, with a smooth cutoff centred on 510 eV. The cell is a superlattice of 160 atoms and 72 Å², with no vacuum. The wire, Cu, has its own lattice, and its partner is strained to fit. The atoms and the period were relaxed with 3×3 k-points in the plane and 0.25 eV of Gaussian smearing. The works are from single points with 5×5 k-points and 0.2 eV, extrapolated to no smearing, each with a search for lower electronic states, magnetic ones included. The superlattice's k-points are staggered along z on purpose, for which our DFT code can warn of an asymmetric mesh. A parted cell has 13 Å of vacuum and a dipole correction, and was shaken and relaxed, with the atoms at the superlattice's second interface held. No reconstruction of a bare face was searched for. r²SCAN+rVV10, PBEsol and RPBE are single points on those structures, scaled to their own volumes of Cu.", "search": "The learned potentials PET-MAD-XS and PET-MAD proposed forms of a slab, in two independent searches. They made 66 relaxations and 96 short anneals, over translations of one crystal and over the number of Cu atoms at the interface. DFT's low forms then had 20 anneals of 20 ps on another learned potential. The orientation and the partner's termination were chosen, and not searched. The interface was kept sharp, so mixing and reaction weren't tried. r²SCAN relaxed 28 of the forms. The lowest (on the finer mesh, where several were close), or a more symmetric one within 0.03 eV of it, was closed into the superlattice, whose second interface is as cut. That was relaxed again when shaken, and with the potential's likeliest vacancies and extra Cu atoms. Nothing there was over 0.05 eV lower.", "known_errors": "On the same structures of nine interfaces with small repeats and no magnetic metal, two of them with compound wires, VASP's r²SCAN (with rVV10 for one), on other k-points, gave works of separation within 0.05 J/m², and within 1.4%, of our DFT code's. In 12 interfaces with elemental wires that were drawn at random, and in five on SiO2, further anneals of twice the length, from another seed, found no form over 0.05 eV lower. No conductor's thickness was tested. A real liner is often amorphous, off its formula, oxidised or mixed with the wire, and a small cell has no widely spaced misfit dislocations.", "lab_check": "This sort missed its lab check, of works of adhesion. Differences between pairs were off by 1.35 J/m², or 143% of their measured size. Ours was the weakest of the one to three interfaces that we calculated for a pair. Those are at 0 K, and their bare faces can be far more reactive than real ones, while most measurements were made hot.", "works": {"about": "The work of adhesion parts the two materials, and leaves a perfect face of Cu, for which any atoms come from or go to its bulk. Where the interface had moved the partner's atoms far, its face was also relaxed as cut, and the lower one counts. The work of separation leaves each face with the atoms that it had at the interface, in the nearest minimum, which needn't be their lowest. The last work parts the wire itself, and leaves its 10 nearest atoms in the cell on the partner, in the nearest minimum.", "work_of_adhesion_J_m2": {"r²SCAN": 3.29, "r²SCAN+rVV10": 3.78, "PBEsol": 3.56, "RPBE": 2.43}, "work_of_separation_J_m2": {"r²SCAN": 4.02, "r²SCAN+rVV10": 4.54, "PBEsol": 4.32, "RPBE": 3.01}, "work_of_parting_within_the_wire_J_m2": {"r²SCAN": 3.4, "r²SCAN+rVV10": 3.93, "PBEsol": 3.47, "RPBE": 2.47}, "with_a_thicker_partner": {"about": "The change in r²SCAN's work of adhesion, on the relaxations' mesh, when the partner's middle is repeated and both cells are relaxed again.", "changes": [{"partner_thickness_A": 20.4, "J_m2": 0.04, "percent": 1.1}, {"partner_thickness_A": 30.4, "J_m2": 0.05, "percent": 1.5}]}, "weaker_cut_by_the_works_of_separation_and_of_parting": {"within the wire": ["r²SCAN", "r²SCAN+rVV10", "PBEsol", "RPBE"]}}, "r²SCAN": {"surface_cells_of_wire_and_partner": [13, 9], "angle_between_their_shortest_lattice_vectors_deg": 13.9, "wire_strain_percent": 0, "partner_principal_strains_percent": [-2.2, -2.2], "wire_thickness_A": 14.5, "partner_thickness_A": 10.3, "wire_atoms_in_a_full_layer": 13, "wire_atoms_added_at_the_interface": -3, "wires_outer_layers": [{"atoms": 10, "spacing_from_the_partners_first_layer_A": 1.85}], "pairs_across_the_interface": {"Cu-Al": {"shortest_A": 2.76, "within_3.04_A": {"pairs_per_nm2": 25.0, "mean_A": 2.9}}, "Cu-N": {"shortest_A": 1.92, "within_2.44_A": {"pairs_per_nm2": 16.7, "mean_A": 2.06}}}, "layers": {"the wire's first layer": {"Cu": {"atoms": 10, "bader_charge_e": 0.28, "range_of_heights_A": 0.16}}, "the partner's first layer": {"N": {"atoms": 9, "bader_charge_e": -2.23, "range_of_heights_A": 0.09}}, "the wire's middle": {"Cu": {"atoms": 13, "bader_charge_e": 0.0}}, "the partner's middle": {"Al": {"atoms": 18, "bader_charge_e": 2.5}, "N": {"atoms": 18, "bader_charge_e": -2.5}}}, "work_functions_of_the_bare_faces_eV": {"wire": 4.85}, "sum_of_the_sizes_of_the_atoms_moments_muB": {"joined": 0.0, "parted between the materials": 5.9, "parted within the wire": 0.0}, "with_more_or_fewer_of_the_wires_atoms": {"about": "These are on the relaxations' mesh, with atoms taken from or given to bulk Cu. The search's slabs have only about 8 Å of the wire, with a free face, and could slide and rebuild. The defects began in the wire's first two layers, and were relaxed with the period and the second interface held, so the two can differ.", "lowest_formation_energy_found_in_the_superlattice_eV": {"vacancy": 0.44, "extra atom": 0.0}, "lowest_slab_found_by_atoms_added_eV": {"-3": 0.0, "0": 0.32, "+1": 2.6}}}, "structure": {"about": "The superlattice's repeat, relaxed in r²SCAN, in Å. The interface is at z = 12.36, with the wire below it, and x is the wire's [-101].", "cell": [[8.849, 2.19, 0.0], [-6.321, 6.569, 0.0], [0.0, 0.0, 24.717]], "atoms": ["Cu 6.329 4.610 1.122", "Cu -3.800 4.607 1.122", "Cu -1.266 4.623 1.122", "Cu 0.007 6.806 1.168", "Cu 2.522 6.807 1.168", "Cu 7.585 2.416 1.168", "Cu -0.007 2.429 1.176", "Cu -2.530 6.794 1.176", "Cu 3.800 4.617 1.176", "Cu -5.071 6.795 1.190", "Cu 1.264 4.630 1.190", "Cu 5.071 2.415 1.190", "Cu 2.528 2.424 1.217", "Cu -2.528 3.883 3.190", "Cu -1.271 1.693 3.221", "Cu -3.790 6.065 3.221", "Cu -0.008 3.885 3.221", "Cu -1.261 6.068 3.221", "Cu 5.062 3.890 3.221", "Cu 3.795 6.079 3.221", "Cu 1.265 6.077 3.238", "Cu 6.324 1.691 3.238", "Cu 2.524 8.261 3.238", "Cu 1.258 1.691 3.239", "Cu 3.798 1.690 3.239", "Cu 2.529 3.890 3.239", "Cu -2.529 5.338 5.286", "Cu 5.061 5.345 5.286", "Cu -1.268 3.157 5.286", "Cu 2.522 0.960 5.289", "Cu 1.264 3.160 5.289", "Cu 3.798 3.150 5.289", "Cu 0.001 5.343 5.294", "Cu 6.320 3.152 5.294", "Cu -5.057 5.344 5.294", "Cu -1.263 7.528 5.295", "Cu 2.532 5.346 5.295", "Cu -0.004 0.965 5.295", "Cu 1.264 7.533 5.300", "Cu -2.547 6.811 7.340", "Cu 3.794 4.593 7.340", "Cu 0.016 2.435 7.340", "Cu 2.528 2.424 7.347", "Cu -1.270 4.626 7.353", "Cu 6.335 4.612 7.353", "Cu -3.801 4.601 7.353", "Cu -0.003 6.814 7.360", "Cu 2.520 6.794 7.360", "Cu 7.596 2.421 7.360", "Cu 1.260 4.622 7.365", "Cu 5.066 2.423 7.365", "Cu -5.062 6.795 7.365", "Cu -1.291 6.132 9.392", "Cu 3.754 6.020 9.392", "Cu -1.199 1.688 9.392", "Cu -0.041 3.908 9.425", "Cu 5.098 3.906 9.425", "Cu -3.793 6.025 9.425", "Cu 3.808 1.729 9.429", "Cu 2.490 3.879 9.429", "Cu 1.287 1.663 9.429", "Cu -2.528 3.883 9.436", "Cu 1.205 6.085 9.456", "Cu 6.360 1.739 9.456", "Cu 2.548 8.205 9.456", "Cu -1.324 4.837 11.401", "Cu -3.957 4.450 11.401", "Cu 6.544 4.553 11.401", "Cu 1.105 3.107 11.418", "Cu 3.831 3.314 11.418", "Cu 2.648 0.850 11.418", "Cu -1.173 7.607 11.436", "Cu 2.418 5.385 11.436", "Cu 0.019 0.847 11.436", "Cu 1.264 7.533 11.558", "N -0.419 7.978 13.231", "N 1.719 5.853 13.231", "N 8.812 2.198 13.231", "N -1.258 5.085 13.301", "N -4.204 4.383 13.301", "N 6.726 4.372 13.301", "N -3.380 7.289 13.322", "N 0.847 2.918 13.322", "N 3.797 3.633 13.322", "Al 0.016 6.282 13.835", "Al 2.971 7.077 13.835", "Al 7.126 2.670 13.835", "Al -2.937 5.589 13.859", "Al -0.847 3.384 13.859", "Al 5.048 4.867 13.859", "Al 1.254 1.209 13.873", "Al 2.114 4.134 13.873", "Al 4.217 1.927 13.873", "N 0.012 6.310 15.755", "N 2.949 7.059 15.755", "N 7.152 2.660 15.755", "N -2.943 5.589 15.778", "N -0.844 3.389 15.778", "N 5.050 4.861 15.778", "N 1.258 1.204 15.781", "N 2.108 4.134 15.781", "N 4.219 1.933 15.781", "Al -1.258 5.096 16.362", "Al 4.635 6.567 16.362", "Al 6.736 4.366 16.362", "Al -0.418 8.008 16.370", "Al 1.694 5.838 16.370", "Al 2.517 8.752 16.370", "Al -3.372 7.287 16.372", "Al 0.841 2.912 16.372", "Al 3.795 3.640 16.372", "N -1.259 5.098 18.276", "N 4.634 6.565 18.276", "N 6.738 4.366 18.276", "N -0.420 8.015 18.280", "N 1.689 5.833 18.280", "N 2.524 8.750 18.280", "N -3.370 7.291 18.286", "N 0.844 2.909 18.286", "N 3.790 3.640 18.286", "Al -2.944 5.585 18.872", "Al -0.846 3.392 18.872", "Al 5.054 4.862 18.872", "Al 0.002 6.314 18.881", "Al 2.951 7.049 18.881", "Al 7.160 2.666 18.881", "Al 1.263 1.204 18.883", "Al 2.105 4.129 18.883", "Al 4.217 1.938 18.883", "N -2.939 5.585 20.788", "N -0.849 3.388 20.788", "N 5.052 4.867 20.788", "N -0.002 6.317 20.793", "N 2.950 7.044 20.793", "N 7.165 2.668 20.793", "N 1.268 1.197 20.802", "N 2.096 4.128 20.802", "N 4.221 1.946 20.802", "Al -3.354 7.285 21.421", "Al 0.830 2.898 21.421", "Al 3.788 3.657 21.421", "Al -1.256 5.090 21.430", "Al -4.210 4.382 21.430", "Al 6.730 4.368 21.430", "Al -0.411 8.023 21.444", "Al 1.677 5.837 21.444", "Al 2.526 8.738 21.444", "Cu 5.062 5.321 23.728", "Cu -1.247 3.169 23.728", "Cu -2.551 5.350 23.728", "Cu 1.264 7.533 23.750", "Cu -5.069 5.356 23.768", "Cu 0.018 5.347 23.768", "Cu 6.315 3.136 23.768", "Cu -0.003 0.985 23.821", "Cu -1.281 7.520 23.821", "Cu 2.548 5.335 23.821", "Cu 2.514 0.971 23.884", "Cu 1.278 3.162 23.884", "Cu 3.793 3.137 23.884"]}, "run_times": ["search for the interface's forms with the learned potentials PET-MAD-XS and PET-MAD, 2 runs (124 atoms): 702 to 1,207 s each on 16 vCPUs (AMD EPYC).", "r²SCAN relaxation of a bulk crystal, in our DFT code, 2 runs (4 atoms): 9 to 11 s each on 8 vCPUs (AMD EPYC).", "r²SCAN relaxation, in our DFT code, 13 runs (120 to 124 atoms): 38 to 135 s each on 16 vCPUs (AMD EPYC).", "r²SCAN relaxation, in our DFT code, 28 runs (120 to 163 atoms): 10 to 46 s each on one H200.", "anneals by molecular dynamics, and relaxations with a learned potential, and not DFT, 5 runs (120 to 124 atoms): 308 to 400 s each on one shared H100.", "r²SCAN single point, in our DFT code, 13 runs (120 to 163 atoms): 8 to 154 s each on one H200.", "search for the second interface's translation with the learned potential PET-MAD (160 atoms): 73 s on 8 vCPUs (AMD EPYC).", "search for vacancies and extra atoms with the learned potential PET-MAD (160 atoms): 300 s on 16 vCPUs (AMD EPYC).", "r²SCAN+rVV10 relaxation of a bulk crystal, in our DFT code (4 atoms): 8 s on 8 vCPUs (AMD EPYC).", "r²SCAN+rVV10 single point, in our DFT code, 4 runs (160 to 163 atoms): 43 to 149 s each on one H200.", "PBEsol relaxation of a bulk crystal, in our DFT code (4 atoms): 8 s on 8 vCPUs (AMD EPYC).", "PBEsol single point, in our DFT code (160 atoms): 33 s on one H100.", "RPBE relaxation of a bulk crystal, in our DFT code (4 atoms): 10 s on 8 vCPUs (AMD EPYC).", "RPBE single point, in our DFT code, 2 runs (160 atoms): 28 to 40 s each on one H200.", "r²SCAN single point, in our DFT code, 2 runs (160 atoms): 75 to 159 s each on one H100.", "PBEsol single point, in our DFT code, 3 runs (160 to 163 atoms): 40 to 127 s each on one H200.", "RPBE single point, in our DFT code, 2 runs (160 to 163 atoms): 126 to 132 s each on one H100.", "r²SCAN relaxation, in our DFT code, 6 runs (160 to 307 atoms): 35 to 1,732 s each on 32 vCPUs (AMD EPYC, Intel Xeon)."]}